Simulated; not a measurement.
{"material": "amorphous Si₉₄Ti₆ oxynitride with 12% N", "family": "silicate, aluminate and oxynitride glasses", "design": {"Al": 0, "Mg": 0, "Sr": 0, "La": 0, "Y": 0, "Sc": 0, "Ta": 0, "Ti": 6, "nitrogen": 12}, "nominal_atomic_percent": {"Si": 32.56, "Ti": 2.08, "O": 57.52, "N": 7.84}, "method": "One small cell of this glass, which a learned potential quenched from the melt. r²SCAN in the DFT code relaxed the atoms without spin, in a cell whose volume the potential had set, and HSE06 was run on the result. A gap lies between a cell's highest filled and lowest empty levels at Γ, so tail and defect states count. The formation energy is from the elements' crystals and O₂ and N₂ molecules, with no correction. The quench is many orders of magnitude faster than any real melt's, and the glass has no hydrogen or pores, so a deposited film may be denser or lighter. This composition may crystallise, unmix or lose nitrogen when it is really melted.", "check_against_measurements": "None of these values has been checked against measurements.", "atoms_in_the_cell": {"N": 6, "O": 45, "Si": 25, "Ti": 2}, "shows_crystalline_order": false, "formation_energy_ev_per_atom": -2.655, "r2scan_gap_ev": 1.726, "hse06_gap_ev": 2.881, "relaxation": {"converged": true, "steps": 9, "energy_change_ev": -0.142, "largest_force_left_ev_per_angstrom": 0.025}, "structure_from_the_learned_potential": {"cubic_cell_side_angstrom": 10.399, "positions_angstrom": {"N": [[6.204, 0.171, 1.395], [1.124, 1.78, 1.695], [7.593, 3.955, 9.146], [2.911, 1.57, 5.483], [5.107, 9.809, 4.528], [9.912, 8.214, 4.736]], "O": [[4.591, 7.45, 3.232], [5.196, 8.369, 0.161], [8.834, 4.866, 0.926], [8.715, 1.917, 7.5], [9.53, 3.968, 3.299], [8.678, 9.86, 6.47], [7.015, 6.411, 10.196], [1.904, 9.371, 5.485], [6.146, 5.39, 7.06], [9.138, 0.458, 0.847], [7.149, 7.851, 4.116], [4.829, 3.606, 9.349], [10.328, 8.046, 7.579], [2.605, 3.302, 3.524], [3.652, 6.385, 7.445], [9.18, 5.892, 8.743], [0.679, 3.344, 5.338], [9.054, 1.796, 4.976], [1.125, 0.309, 9.882], [7.64, 8.959, 10.11], [8.664, 4.318, 5.784], [5.936, 7.719, 8.22], [2.953, 6.813, 1.221], [3.935, 0.341, 10.071], [2.564, 2.369, 9.094], [2.88, 4.362, 5.983], [1.853, 6.756, 5.401], [2.471, 4.971, 9.799], [8.444, 8.976, 2.291], [4.015, 1.433, 2.405], [9.8, 2.355, 9.85], [0.869, 6.96, 9.902], [1.852, 8.047, 3.203], [0.845, 5.328, 1.623], [5.215, 7.417, 5.713], [6.024, 1.969, 3.669], [1.091, 5.672, 7.559], [9.157, 6.515, 2.869], [0.511, 0.837, 6.612], [7.007, 1.649, 9.441], [2.706, 0.067, 7.776], [8.224, 7.089, 6.547], [3.585, 9.355, 1.81], [6.121, 2.932, 1.128], [3.322, 3.367, 1.074]], "Si": [[2.563, 0.735, 9.25], [8.17, 5.328, 9.968], [2.266, 3.128, 5.104], [9.566, 3.349, 4.795], [2.561, 2.412, 2.14], [1.797, 5.997, 0.474], [5.717, 1.684, 2.105], [3.276, 3.582, 9.892], [3.263, 7.883, 2.401], [9.742, 5.165, 2.229], [1.261, 8.104, 4.701], [0.151, 1.238, 0.47], [5.209, 6.74, 7.137], [0.233, 6.702, 8.445], [6.241, 3.046, 9.89], [2.399, 5.793, 6.583], [5.552, 8.199, 4.359], [8.657, 7.919, 3.502], [2.032, 0.356, 6.322], [6.47, 7.88, 9.732], [8.44, 2.386, 8.996], [9.261, 8.335, 6.341], [4.731, 9.799, 0.758], [7.859, 9.888, 1.072], [9.331, 0.956, 6.362]], "Ti": [[7.94, 5.369, 7.038], [4.516, 1.017, 4.361]]}}, "structure_relaxed_by_dft": {"cubic_cell_side_angstrom": 10.399, "positions_angstrom": {"N": [[6.194, 0.153, 1.382], [1.135, 1.795, 1.714], [7.58, 3.94, 9.166], [2.905, 1.562, 5.484], [5.078, 9.829, 4.519], [9.91, 8.222, 4.735]], "O": [[4.579, 7.475, 3.231], [5.181, 8.361, 0.156], [8.903, 4.9, 0.885], [8.72, 1.927, 7.504], [9.523, 3.955, 3.275], [8.66, 9.87, 6.468], [7.032, 6.415, 10.195], [1.914, 9.358, 5.507], [6.144, 5.399, 7.018], [9.11, 0.475, 0.858], [7.146, 7.873, 4.106], [4.826, 3.572, 9.338], [10.316, 8.032, 7.573], [2.613, 3.315, 3.536], [3.661, 6.373, 7.435], [9.162, 5.885, 8.687], [0.669, 3.349, 5.324], [9.025, 1.812, 4.975], [1.094, 0.31, 9.885], [7.64, 8.955, 10.1], [8.67, 4.34, 5.771], [5.94, 7.708, 8.221], [2.953, 6.837, 1.212], [3.914, 0.337, 10.068], [2.544, 2.361, 9.114], [2.883, 4.354, 5.983], [1.864, 6.76, 5.401], [2.48, 4.955, 9.827], [8.443, 8.954, 2.264], [4.045, 1.432, 2.465], [9.789, 2.366, 9.884], [0.841, 6.919, 9.913], [1.85, 8.06, 3.205], [0.877, 5.338, 1.671], [5.201, 7.467, 5.72], [6.117, 1.939, 3.659], [1.109, 5.665, 7.564], [9.16, 6.512, 2.878], [0.497, 0.822, 6.595], [7.007, 1.635, 9.424], [2.683, 0.057, 7.785], [8.206, 7.111, 6.526], [3.558, 9.364, 1.785], [6.114, 2.897, 1.117], [3.358, 3.335, 1.094]], "Si": [[2.535, 0.726, 9.252], [8.183, 5.32, 9.947], [2.262, 3.112, 5.103], [9.558, 3.349, 4.779], [2.58, 2.4, 2.172], [1.802, 5.987, 0.49], [5.728, 1.669, 2.124], [3.282, 3.55, 9.917], [3.251, 7.907, 2.395], [9.759, 5.171, 2.23], [1.272, 8.111, 4.707], [0.154, 1.243, 0.507], [5.207, 6.755, 7.124], [0.236, 6.69, 8.439], [6.233, 3.017, 9.89], [2.404, 5.783, 6.569], [5.547, 8.214, 4.343], [8.656, 7.923, 3.487], [2.029, 0.357, 6.324], [6.469, 7.879, 9.74], [8.441, 2.371, 9.011], [9.263, 8.358, 6.334], [4.716, 9.802, 0.749], [7.848, 9.886, 1.063], [9.323, 0.97, 6.351]], "Ti": [[7.926, 5.402, 7.002], [4.598, 1.066, 4.441]]}}, "run_times": ["a learned potential's quench at 7 K/ps in LAMMPS, 4 melts to a run, 4 runs (396 to 404 atoms): 4,677 to 4,785 s each on 4 vCPUs (AMD EPYC).", "a learned potential's quench of 6 small cells in LAMMPS (78 atoms): 221 s on 4 vCPUs (AMD EPYC).", "r²SCAN relaxation, 6 runs (78 atoms): 29 to 72 s each on 16 vCPUs (AMD EPYC, Intel Xeon).", "r²SCAN single point, 6 runs (78 atoms): 8 to 29 s each on 16 vCPUs (AMD EPYC, Intel Xeon).", "HSE06 single point, 6 runs (78 atoms): 29 to 124 s each on 16 vCPUs (AMD EPYC, Intel Xeon)."]}